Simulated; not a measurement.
{"material": "Immm Ti₃B₄(001) on P4₁2₁2 SiO₂(001)", "family": "metals on semiconductors and insulators", "design": {"substrate": "SiO2 P4_12_12", "film": "Ti3B4", "fit": 1}, "method": "One abrupt interface between two stoichiometric slabs in vacuum, at 0 K, with the film strained to the substrate. Indices are on the axes of each space group's standard setting. Each crystal was relaxed beforehand in r²SCAN+rVV10 in VASP. The learned potential PET-MAD ranked its faces and endings, and with D3 chose the arrangement, and but for magnetic metals and some other magnets set the film's thinning and inner displacements and each slab's far face, which DFT holds as they are. r²SCAN+rVV10 in our DFT code (PAW, 480 eV, dipole correction) relaxed up to 6 Å on each side of the interface, and the same atoms of each slab alone, for up to three pairs of endings. The values are those of the pair with the highest work of separation less the cost of its two cuts, which is the potential's less what the bare slabs gain in DFT. That pair's bare substrate is then looked up in a table, made once beforehand, of the slabs that this library's calculations relaxed for the same cut of that face. The lowest in the same cell and on the same k-mesh is taken, unless one on another mesh, or in a smaller cell that tiles this one, is clearly lower. Any with more paired anions is passed over. The table's slab is run as it stands, in this cell and on this k-mesh, and here it's 0.98 J/m² lower than the search's own. So the work of separation, the substrate's bare levels and the dipole are that slab's. The bare film is the search's own, and may not be its lowest. The field that carries the joined cell's band edges to the interface is still fitted with the search's own slab. Band edges are those of the unstrained bulk crystals in HSE06, plus any spin–orbit shift, lined up by the atoms' potentials in each slab's middle, and followed to the interface along any field there.", "check_against_measurements": {"summary": "The barriers were compared with published measurements on 249 pairs, whatever face was measured and with a pair's two barriers related by its measured gap, and were 0.45 eV off for electrons and 0.53 for holes (root mean square), with the largest misses on wide gaps. Their differences between two substrates under one metal beat predicting none, though for electrons only narrowly without the gaps of over 5 eV, but those between two metals on one substrate didn't: they were 0.44 eV off against 0.38, though 70% of those measured at 0.2 eV or more had the right sign. The works were compared with those of 62 pairs, mostly from liquid drops on ceramics or glass and then raised by 28% (the median by which the solid metals' calculated surface energies exceed their liquids' measured surface tensions), and were 0.76 J/m² too high on average, most of all on nitrides, SiC and diamond, and their differences were worse than predicting none (1.04 against 0.54 J/m²). The dipole is unchecked. Where two metals' barriers were calculated to differ by 0.65 eV or more, the measured difference was typically a third of that, so a ranking of metals is the calculation's, and may not hold in real contacts. The 25 electron barriers that were calculated at 0.6 eV or less, with 1.5 eV or more for holes, were 0.5 eV too low on average. About a fifth of the library was added after this comparison: most of its magnets, ordered alloys and semimetals, every crystal of over 24 atoms, and those with Pr, Nd or a noble gas. Eleven electron barriers with those metals, seven of them Cr's, were then 0.77 eV off, or 0.43 without Cr on BN, which was 2.2 eV too low. Three more were stopped unfinished.", "properties": {"electron barrier": {"bar": "missed, with an error in a change of substrate of 0.63 eV, against a bar of 0.40 and 1.31 for predicting no change", "least_change_taken_as_resolved": "0.65 eV"}, "hole barrier": {"bar": "missed, with an error in a change of substrate of 0.80 eV, against a bar of 0.40 and 1.71 for predicting no change", "least_change_taken_as_resolved": "0.8 eV"}}, "failed": {"a barrier's change between two metals on one substrate": "an error of 0.44 eV, against a bar of 0.40 and 0.38 for predicting no change", "work of separation": "an error in a change of 1.04 J/m², against a bar of 0.45 and 0.54 for predicting no change"}}, "known_limit": "Against measurements of liquid metals on crystals with a gap, this method's works of separation did worse than predicting no change. They are those of ideal, clean faces, and can be many times the measured ones, above all on diamond, SiC and nitrides.", "warnings": ["Nothing tests how far the two crystals would react in time, or whether this interface could be grown. Other faces, endings or oxygen contents can give very different values."], "caution": "Some of these results are doubtful; see the notes after them.", "substrate": {"formula": "SiO2", "space_group": "P4_12_12", "lattice_lengths_A": [4.954, 4.954, 6.855], "face": "(001)", "cells_in_the_ending": 1, "outer_planes_before_relaxing": "O, Si at 1.3 Å, O at 1.7 Å, O at 2.5 Å", "on_the_relaxed_bare_face": "each element's outermost atom lies at a depth of 0.0 Å for O and 1.2 Å for Si", "hse06_gap_eV": 7.56, "r2scan_rvv10_gap_without_spin_orbit_coupling_eV": 6.27, "spin_orbit_coupling_included": false, "bare_ionisation_energy_eV": 9.43, "bare_electron_affinity_eV": 1.87}, "film": {"formula": "Ti3B4", "space_group": "Immm", "lattice_lengths_A": [3.033, 3.254, 13.715], "face": "(001)", "cells_in_the_ending": 1, "outer_planes_before_relaxing": "Ti, B at 0.7 Å, B at 1.7 Å, Ti at 2.5 Å", "on_the_relaxed_bare_face": "each element's outermost atom lies at a depth of 0.0 Å for Ti and 0.7 Å for B", "note": "The lattice lengths are the unstrained crystal's, and the bare levels the strained film's.", "bare_work_function_eV": 3.92}, "fit": "5 cells of Ti₃B₄(001) on 2 of SiO₂(001), with [2-10] along [110], in 49.1 Å² and 136 atoms; the film is strained by +3.3% and −3.7% in the plane and +0.9% along its normal", "values": {"electron_barrier_eV": 3.0, "hole_barrier_eV": 4.55, "work_of_separation_J_per_m2": 1.27, "shortest_distance_across_A": 1.97, "interface_dipole_eV": -0.95}, "standard_errors": {}, "definitions": {"electron_barrier_eV": "The substrate's conduction edge less the Fermi level.", "hole_barrier_eV": "The Fermi level less the substrate's valence edge.", "work_of_separation_J_per_m2": "The energy to part the interface into two relaxed slabs, with the film still strained.", "shortest_distance_across_A": "The shortest distance between an atom of the substrate and one of the film.", "interface_dipole_eV": "How far joining raises the film's levels against the substrate's, from where a common vacuum level puts them."}, "search": ["the learned potential PET-MAD, with D3's dispersion, relaxed 64 placings of 2 pairs of endings, and has a work of separation of 2.42 J/m² for this one, against its own bare slabs", "SiO₂ ends, before relaxing and in one cell of its face, in O, Si at 1.3 Å, O at 1.7 Å, O at 2.5 Å", "Ti₃B₄ ends, before relaxing and in one cell of its face, in Ti, B at 0.7 Å, B at 1.7 Å, Ti at 2.5 Å"], "other_endings": ["with SiO₂ ending in O, Si at 0.4 Å, O at 0.9 Å, O at 1.7 Å, the search's own cells rank 0.20 J/m² behind in the same DFT, and that pair was taken no further"], "bonding": "shortest distance across 1.97 Å (Ti–O, the film's atom first); contacts within 1.17 times their covalent radii and 0.7 Å of both atoms' shortest: Ti–O 8.2 per nm² at 1.97–2.38 Å, Ti–Si 6.1 per nm² at 2.46–2.98 Å", "structure": {"cell_A": [[4.954, 4.954, 0.0], [-4.954, 4.954, 0.0], [0.0, 0.0, 46.08]], "symbols": "O Si O O Si O O Si O O Si O O Si O O Si O O Si O O Si O O Si O O Si O O Si O O Si O O Si O O Si O O Si O O Si O O Si O O Si O O Si O O Si O O Si O O Si O Ti B B Ti B B Ti Ti B B Ti B B Ti Ti B B Ti B B Ti Ti B B Ti B B Ti Ti B B Ti B B Ti Ti B B Ti B B Ti Ti B B Ti B B Ti Ti B B Ti B B Ti Ti B B Ti B B Ti Ti B B Ti B B Ti", "substrate_atoms": 66, "positions_from_the_learned_potential_A": [[-1.91, 6.25, 7.06], [-3.05, 5.9, 7.99], [1.26, 4.46, 8.28], [1.22, 1.94, 9.06], [1.5, 3.45, 9.53], [3.04, 3.63, 10.0], [0.56, 3.79, 10.79], [3.99, 3.99, 11.26], [-1.18, 5.52, 11.7], [-1.3, 8.0, 12.52], [-1.51, 6.47, 12.97], [-3.05, 6.26, 13.42], [-0.57, 6.13, 14.24], [0.96, 0.96, 14.69], [1.17, 4.38, 15.14], [1.3, 1.91, 15.95], [1.51, 3.44, 16.4], [3.05, 3.65, 16.85], [0.57, 3.78, 17.67], [3.99, 3.99, 18.12], [-1.17, 5.52, 18.57], [-1.3, 8.0, 19.38], [-1.51, 6.47, 19.83], [-3.05, 6.19, 20.24], [-0.57, 6.16, 21.11], [-3.99, 5.9, 21.51], [1.09, 4.38, 22.05], [1.45, 1.86, 22.75], [1.57, 3.39, 23.23], [3.12, 3.76, 23.57], [0.59, 3.51, 24.54], [-0.92, 8.54, 24.92], [-1.34, 7.02, 25.49], [3.04, 6.25, 7.06], [1.91, 5.9, 7.99], [-3.69, 4.46, 8.28], [1.22, 6.89, 9.06], [-3.45, 3.45, 9.53], [-1.91, 3.63, 10.0], [0.56, 8.74, 10.79], [-0.97, 3.99, 11.26], [3.77, 5.52, 11.7], [-1.3, 3.05, 12.52], [-1.51, 1.51, 12.97], [1.91, 6.26, 13.42], [-0.57, 1.17, 14.24], [0.96, 5.92, 14.69], [-3.78, 4.38, 15.14], [1.3, 6.86, 15.95], [-3.44, 3.44, 16.4], [-1.91, 3.65, 16.85], [0.57, 8.73, 17.67], [-0.96, 3.99, 18.12], [3.78, 5.52, 18.57], [-1.3, 3.05, 19.38], [-1.51, 1.51, 19.83], [1.92, 6.22, 20.31], [-0.56, 1.24, 21.11], [0.96, 5.91, 21.56], [-3.92, 4.35, 21.97], [1.35, 6.86, 22.83], [-3.38, 3.46, 23.19], [-1.85, 3.86, 23.48], [0.71, 8.67, 24.59], [-1.03, 3.79, 24.9], [-1.51, 2.29, 25.52], [-2.03, 3.65, 39.02], [-0.05, 2.66, 38.31], [0.44, 6.12, 37.38], [-0.55, 4.14, 36.5], [0.44, 6.12, 35.61], [-1.05, 5.63, 34.7], [0.93, 4.64, 33.94], [-0.06, 2.65, 32.18], [-2.04, 3.65, 31.42], [-0.55, 4.15, 30.49], [-2.54, 5.13, 29.62], [-0.55, 4.17, 28.7], [0.94, 4.66, 27.81], [-1.1, 5.7, 26.88], [3.91, 5.63, 39.02], [-4.02, 4.64, 38.31], [1.43, 3.15, 37.38], [0.44, 1.17, 36.5], [1.43, 3.15, 35.61], [-0.06, 2.66, 34.7], [-3.03, 6.62, 33.94], [-4.02, 4.63, 32.18], [3.9, 5.62, 31.42], [0.44, 1.16, 30.51], [-1.54, 2.16, 29.62], [0.43, 1.15, 28.73], [-3.07, 6.57, 27.85], [-0.12, 2.65, 27.05], [-0.05, 7.61, 39.02], [1.93, 6.62, 38.31], [-2.53, 5.13, 37.38], [1.43, 8.1, 36.5], [-2.53, 5.13, 35.61], [-4.02, 4.64, 34.7], [-2.04, 3.64, 33.94], [1.93, 6.62, 32.18], [-0.06, 7.6, 31.42], [1.43, 8.1, 30.52], [-0.56, 9.08, 29.63], [1.44, 8.11, 28.74], [-2.06, 3.68, 27.91], [-4.12, 4.56, 27.0], [0.94, 4.64, 39.02], [2.92, 3.65, 38.31], [-1.54, 2.16, 37.38], [2.42, 5.13, 36.5], [-1.54, 2.16, 35.61], [1.93, 6.62, 34.7], [3.91, 5.63, 33.94], [2.92, 3.64, 32.18], [0.93, 4.64, 31.41], [2.41, 5.13, 30.5], [0.45, 6.12, 29.61], [2.41, 5.14, 28.72], [3.91, 5.61, 27.92], [2.15, 6.7, 26.95], [-3.03, 6.62, 39.02], [-1.04, 5.63, 38.31], [-0.55, 9.09, 37.38], [-1.54, 7.11, 36.5], [-0.55, 9.09, 35.61], [2.92, 3.65, 34.7], [-0.06, 7.61, 33.94], [-1.05, 5.63, 32.18], [-3.03, 6.61, 31.42], [-1.55, 7.1, 30.5], [1.42, 3.15, 29.6], [-1.54, 7.08, 28.72], [-0.01, 7.6, 27.9], [2.94, 3.58, 27.08]], "relaxed_positions_A": [[-1.91, 6.25, 7.06], [-3.05, 5.9, 7.99], [1.26, 4.46, 8.28], [1.22, 1.94, 9.06], [1.5, 3.45, 9.53], [3.04, 3.63, 10.0], [0.56, 3.79, 10.79], [3.99, 3.99, 11.26], [-1.18, 5.52, 11.7], [-1.3, 8.0, 12.52], [-1.51, 6.47, 12.97], [-3.05, 6.26, 13.42], [-0.57, 6.13, 14.24], [0.96, 0.96, 14.69], [1.17, 4.38, 15.14], [1.3, 1.91, 15.95], [1.51, 3.44, 16.4], [3.05, 3.65, 16.85], [0.57, 3.78, 17.67], [3.99, 3.99, 18.12], [-1.17, 5.52, 18.57], [-1.3, 8.0, 19.38], [-1.51, 6.47, 19.83], [-3.05, 6.21, 20.23], [-0.57, 6.16, 21.1], [-3.99, 5.9, 21.51], [1.12, 4.37, 21.99], [1.42, 1.86, 22.74], [1.56, 3.4, 23.21], [3.12, 3.75, 23.56], [0.58, 3.59, 24.49], [-0.94, 8.45, 24.92], [-1.37, 6.95, 25.45], [3.04, 6.25, 7.06], [1.91, 5.9, 7.99], [-3.69, 4.46, 8.28], [1.22, 6.89, 9.06], [-3.45, 3.45, 9.53], [-1.91, 3.63, 10.0], [0.56, 8.74, 10.79], [-0.97, 3.99, 11.26], [3.77, 5.52, 11.7], [-1.3, 3.05, 12.52], [-1.51, 1.51, 12.97], [1.91, 6.26, 13.42], [-0.57, 1.17, 14.24], [0.96, 5.92, 14.69], [-3.78, 4.38, 15.14], [1.3, 6.86, 15.95], [-3.44, 3.44, 16.4], [-1.91, 3.65, 16.85], [0.57, 8.73, 17.67], [-0.96, 3.99, 18.12], [3.78, 5.52, 18.57], [-1.3, 3.05, 19.38], [-1.51, 1.51, 19.83], [1.91, 6.23, 20.27], [-0.57, 1.22, 21.1], [0.96, 5.91, 21.54], [-3.9, 4.35, 21.94], [1.36, 6.85, 22.8], [-3.39, 3.46, 23.18], [-1.87, 3.87, 23.53], [0.67, 8.67, 24.55], [-1.03, 3.79, 24.94], [-1.46, 2.27, 25.56], [-2.03, 3.63, 39.06], [-0.05, 2.64, 38.34], [0.44, 6.1, 37.42], [-0.55, 4.12, 36.54], [0.44, 6.1, 35.65], [-1.04, 5.61, 34.73], [0.94, 4.62, 33.97], [-0.05, 2.63, 32.21], [-2.03, 3.63, 31.45], [-0.55, 4.13, 30.53], [-2.54, 5.11, 29.64], [-0.55, 4.16, 28.73], [0.95, 4.63, 27.84], [-1.09, 5.67, 26.93], [3.91, 5.61, 39.06], [-4.01, 4.62, 38.34], [1.44, 3.13, 37.42], [0.44, 1.15, 36.54], [1.43, 3.13, 35.65], [-0.05, 2.64, 34.73], [-3.03, 6.6, 33.97], [-4.02, 4.62, 32.21], [3.91, 5.6, 31.45], [0.44, 1.14, 30.55], [-1.54, 2.14, 29.66], [0.44, 1.13, 28.78], [-3.07, 6.56, 27.9], [-0.1, 2.61, 27.12], [-0.05, 7.59, 39.06], [1.93, 6.6, 38.34], [-2.53, 5.11, 37.42], [1.43, 8.08, 36.54], [-2.53, 5.11, 35.65], [-4.02, 4.62, 34.73], [-2.04, 3.63, 33.97], [1.93, 6.6, 32.21], [-0.05, 7.58, 31.45], [1.43, 8.08, 30.54], [-0.55, 9.07, 29.66], [1.44, 8.08, 28.76], [-2.06, 3.67, 27.94], [-4.11, 4.57, 27.05], [0.94, 4.62, 39.06], [2.92, 3.63, 38.34], [-1.54, 2.14, 37.42], [2.42, 5.11, 36.54], [-1.54, 2.14, 35.65], [1.93, 6.6, 34.73], [3.91, 5.61, 33.97], [2.92, 3.63, 32.21], [0.94, 4.62, 31.44], [2.42, 5.12, 30.54], [0.45, 6.11, 29.63], [2.42, 5.12, 28.76], [3.92, 5.58, 27.96], [2.17, 6.65, 27.0], [-3.02, 6.6, 39.06], [-1.04, 5.61, 38.34], [-0.55, 9.08, 37.42], [-1.54, 7.09, 36.54], [-0.55, 9.08, 35.65], [2.92, 3.63, 34.73], [-0.05, 7.59, 33.97], [-1.04, 5.61, 32.21], [-3.02, 6.59, 31.45], [-1.54, 7.08, 30.53], [1.43, 3.14, 29.64], [-1.53, 7.06, 28.74], [-0.0, 7.58, 27.9], [2.93, 3.56, 27.12]], "largest_force_eV_per_A": 0.036}, "notes_on_the_results": {"warnings": ["The joined cell has rearranged, moving an atom of O in SiO₂ by 1.3 Å, and another search could end elsewhere.", "Alone, the slab of SiO₂ has rearranged, moving an atom of O by 2.6 Å. Its bare levels are that slab's, and the work is measured against it.", "The method joins the film to the table's slab again only where under 0.5 J/m² of work is left, so this joined cell is the search's own, and may not be the lowest. A lower one would have a higher work, and could have another line-up and dipole.", "The comparison with measurements had each search's own bare slabs and joined cell, so it doesn't test a work that is found this way."]}, "run_times": ["structure search with the learned potential PET-MAD and D3 (136 atoms): 394 s on 16 vCPUs (AMD EPYC).", "r²SCAN+rVV10 potentials and edges of a bulk crystal in our DFT code (12 atoms): 4 s on 16 vCPUs (AMD EPYC).", "HSE06 band edges of a bulk crystal in our DFT code (12 atoms): 8 s on 16 vCPUs (AMD EPYC).", "r²SCAN+rVV10 relaxation of a slab in our DFT code, 4 runs (66 to 136 atoms): 37 to 249 s each on 16 vCPUs (AMD EPYC).", "r²SCAN+rVV10 single point of a slab in our DFT code, 5 runs (66 to 136 atoms): 42 to 351 s each on 16 vCPUs (AMD EPYC).", "r²SCAN+rVV10 relaxation of a slab in our DFT code (70 atoms): 48 s on 16 vCPUs (AMD EPYC).", "r²SCAN+rVV10 single point of the table's slab in our DFT code (66 atoms): 155 s on 16 vCPUs (Intel Xeon).", "HSE06 band edges of SiO₂, at listed points and over the zone, in our DFT code (12 atoms): 13 s on 16 vCPUs (AMD EPYC)."]}